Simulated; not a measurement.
{"material": "Ia-3 Lu₂O₃(110) on F-43m CdS(110)", "family": "junctions of semiconductors and insulators", "design": {"substrate": "CdS F-43m", "film": "Lu2O3", "fit": 1}, "method": "One abrupt interface between two stoichiometric slabs in vacuum, at 0 K, with the film strained to the substrate. Indices are on the axes of each space group's standard setting. Each crystal was relaxed beforehand in r²SCAN+rVV10 in VASP. The learned potential PET-MAD ranked its faces and endings, and with D3 chose the arrangement, and but for magnetic metals and some other magnets set the film's thinning and inner displacements and each slab's far face, which DFT holds as they are. r²SCAN+rVV10 in our DFT code (PAW, 480 eV, dipole correction) relaxed up to 6 Å on each side of the interface, and the same atoms of each slab alone, for up to three pairs of endings. The values are those of the pair with the highest work of separation less the cost of its two cuts, which is the potential's less what the bare slabs gain in DFT. Band edges are those of the unstrained bulk crystals in HSE06, plus any spin–orbit shift from r²SCAN in VASP, lined up by the atoms' potentials in each slab's middle, and followed to the interface along any field there.", "check_against_measurements": {"summary": "The valence offsets were compared with published measurements on 103 pairs, whatever face was measured, and the conduction offsets on 40, many of them derived from measured gaps. They were 0.91 and 0.93 eV off (root mean square). Half of the valence offsets were within 0.38 eV, but 19 missed by over 1 eV, and the worst by 3.9 eV. Sorted afterwards, those with a face that is said to be made neutral by a partly filled plane, or with a warning of a field, did no better than predicting no change, and those with a gap of over 6 eV were about 1.2 eV off. The work and the dipole are unchecked. About a fifth of the library was added after this comparison: most of its magnets, ordered alloys and semimetals, every crystal of over 24 atoms, and those with Pr, Nd or a noble gas.", "properties": {"valence offset": {"bar": "missed, with a mean error in a change of 0.92 eV, against a bar of 0.35 and 1.76 for predicting no change", "least_change_taken_as_resolved": "0.95 eV"}, "conduction offset": {"bar": "missed, with a mean error in a change of 0.70 eV, against a bar of 0.35 and 1.42 for predicting no change", "least_change_taken_as_resolved": "0.95 eV"}}}, "warnings": ["The 4f electrons of Lu are held in the core, as for a trivalent atom, by pslibrary's PAW files with an added f projector that was set by agreement with VASP.", "Only those faces of Lu₂O₃ that have small cells were tried, so it may have one of lower energy.", "Nothing tests how far the two crystals would react in time, or whether this interface could be grown. Other faces, endings or oxygen contents can give very different values."], "caution": "Some of these results are doubtful; see the notes after them.", "substrate": {"formula": "CdS", "space_group": "F-43m", "face": "(110)", "cells_in_the_ending": 1, "outer_planes_before_relaxing": "CdS, CdS at 2.1 Å", "on_the_relaxed_bare_face": "each element's outermost atom lies at a depth of 0.0 Å for S and 0.7 Å for Cd", "hse06_gap_eV": 2.11, "r2scan_rvv10_gap_without_spin_orbit_coupling_eV": 1.5, "spin_orbit_coupling_included": true, "bare_ionisation_energy_eV": 6.7, "bare_electron_affinity_eV": 4.59}, "film": {"formula": "Lu2O3", "space_group": "Ia-3", "face": "(110)", "cells_in_the_ending": 1, "outer_planes_before_relaxing": "Lu₃O₃, LuO₃ at 0.4 Å, LuO₃ at 1.8 Å, Lu₃O₂ at 2.2 Å", "on_the_relaxed_bare_face": "each element's outermost atom lies at a depth of 0.0 Å for O and 0.1 Å for Lu", "note": "The lattice lengths are the unstrained crystal's, and the bare levels the strained film's.", "hse06_gap_eV": 5.72, "r2scan_rvv10_gap_without_spin_orbit_coupling_eV": 4.64, "spin_orbit_coupling_included": true, "bare_ionisation_energy_eV": 6.01, "bare_electron_affinity_eV": 0.29}, "fit": "2 cells of Lu₂O₃(110) on 6 of CdS(110), with [001] along [1-1-1], in 145.8 Å² and 332 atoms; the film is strained by −0.8% and −0.8% in the plane and +0.8% along its normal", "values": {"valence_offset_eV": -0.9, "conduction_offset_eV": 2.71, "work_of_separation_J_per_m2": 0.79, "shortest_distance_across_A": 2.22, "interface_dipole_eV": -1.59, "alignment": "straddling (type I), with the lower conduction edge in CdS and the higher valence edge in CdS"}, "standard_errors": {}, "definitions": {"valence_offset_eV": "The film's valence edge less the substrate's.", "conduction_offset_eV": "The film's conduction edge less the substrate's.", "work_of_separation_J_per_m2": "The energy to part the interface into two relaxed slabs, with the film still strained.", "shortest_distance_across_A": "The shortest distance between an atom of the substrate and one of the film.", "interface_dipole_eV": "How far joining raises the film's levels against the substrate's, from where a common vacuum level puts them."}, "search": ["the learned potential PET-MAD, with D3's dispersion, relaxed 64 placings of 2 pairs of endings, and has a work of separation of 0.83 J/m² for this one", "CdS ends, before relaxing and in one cell of its face, in CdS, CdS at 2.1 Å", "Lu₂O₃ ends, before relaxing and in one cell of its face, in Lu₃O₃, LuO₃ at 0.4 Å, LuO₃ at 1.8 Å, Lu₃O₂ at 2.2 Å"], "other_endings": ["in the same DFT with Lu₂O₃ ending in LuO₃, Lu₃O₂ at 0.4 Å, O at 0.6 Å, Lu₃O₃ at 2.0 Å, which ranks 0.05 J/m² behind: valence offset −0.93 eV, conduction offset +2.67 eV, dipole −1.42 eV and work of separation 0.74 J/m², with a bare ionisation energy of 6.21 eV for Lu₂O₃ and O–Cd nearest across (its joined cell's furthest atom, of Cd, moved 1.64 Å; less sure, for a rearranged joined cell)"], "bonding": "shortest distance across 2.22 Å (O–Cd, the film's atom first); contacts within 1.17 times their covalent radii and 0.7 Å of both atoms' shortest: O–Cd 3.4 per nm² at 2.22–2.36 Å, Lu–S 5.5 per nm² at 2.73–3.25 Å, Lu–Cd 0.7 per nm² at 3.36 Å", "structure": {"cell_A": [[8.29, 5.862, 0.0], [-8.29, 11.724, 0.0], [0.0, 0.0, 53.76]], "symbols": "Cd S Cd S Cd S Cd S Cd S Cd S Cd S Cd S Cd S Cd S Cd S Cd S Cd S Cd S Cd S Cd S Cd S Cd S Cd S Cd S Cd S Cd S Cd S Cd S Cd S Cd S Cd S Cd S Cd S Cd S Cd S Cd S Cd S Cd S Cd S Cd S Cd S Cd S Cd S Cd S Cd S Cd S Cd S Cd S Cd S Cd S Cd S Cd S Cd S Cd S Cd S Cd S Cd S Cd S Cd S Cd S Cd S Cd S Cd S Cd S Cd S Cd S Cd S Cd S Cd S Cd S O Lu O O Lu Lu O O Lu O Lu O O O Lu Lu O O O Lu O Lu O O Lu Lu O O Lu O Lu O O O Lu Lu O O O Lu O Lu O O Lu Lu O O Lu O Lu O O O Lu Lu O O O Lu O Lu O O Lu Lu O O Lu O Lu O O O Lu Lu O O O Lu O Lu O O Lu Lu O O Lu O Lu O O O Lu Lu O O O Lu O Lu O O Lu Lu O O Lu O Lu O O O Lu Lu O O O Lu O Lu O O Lu Lu O O Lu O Lu O O O Lu Lu O O O Lu O Lu O O Lu Lu O O Lu O Lu O O O Lu Lu O O O Lu O Lu O O Lu Lu O O Lu O Lu O O O Lu Lu O O O Lu O Lu O O Lu Lu O O Lu O Lu O O O Lu Lu O O O Lu", "substrate_atoms": 132, "positions_from_the_learned_potential_A": [[-4.14, 6.3, 7.56], [-2.06, 7.45, 6.91], [-2.07, 8.83, 9.01], [-4.14, 10.28, 9.18], [-4.14, 5.91, 11.24], [-2.07, 7.37, 11.15], [-2.07, 8.79, 13.25], [-4.15, 10.26, 13.25], [-4.15, 5.86, 15.32], [-2.07, 7.33, 15.32], [-2.07, 8.79, 17.4], [-4.15, 10.26, 17.4], [-4.15, 5.86, 19.47], [-2.07, 7.33, 19.47], [-2.07, 8.79, 21.54], [-4.15, 10.26, 21.54], [4.12, 11.74, 23.58], [-2.16, 7.45, 23.67], [-2.2, 9.01, 25.71], [-4.3, 10.39, 25.78], [-3.85, 5.51, 27.61], [-2.12, 7.33, 27.59], [-4.14, 12.17, 7.56], [-2.06, 13.31, 6.91], [-2.07, 14.69, 9.01], [4.15, 4.42, 9.18], [-4.14, 11.77, 11.24], [-2.07, 13.23, 11.15], [-2.07, 14.66, 13.25], [4.15, 4.4, 13.25], [-4.15, 11.72, 15.32], [-2.07, 13.19, 15.32], [-2.07, 14.66, 17.4], [4.15, 4.4, 17.4], [-4.15, 11.72, 19.47], [-2.07, 13.19, 19.47], [-2.07, 14.66, 21.54], [4.15, 4.4, 21.54], [-4.1, 11.74, 23.59], [-2.04, 13.21, 23.68], [-2.0, 14.58, 25.85], [4.32, 4.49, 25.67], [-4.46, 12.22, 27.48], [-2.18, 13.23, 27.99], [0.01, 0.44, 7.56], [2.08, 1.59, 6.91], [2.08, 2.96, 9.01], [0.01, 4.42, 9.18], [0.0, 0.05, 11.24], [2.08, 1.51, 11.15], [2.07, 2.93, 13.25], [0.0, 4.4, 13.25], [0.0, 0.0, 15.32], [2.07, 1.47, 15.32], [2.07, 2.93, 17.4], [0.0, 4.4, 17.4], [0.0, 0.0, 19.47], [2.07, 1.47, 19.47], [2.07, 2.93, 21.54], [0.0, 4.4, 21.54], [0.07, 17.43, 23.71], [-6.21, 13.13, 23.56], [2.18, 3.24, 25.27], [-0.12, 4.28, 25.16], [0.37, 0.36, 27.64], [2.02, 2.18, 27.5], [0.01, 6.3, 7.56], [2.08, 7.45, 6.91], [2.08, 8.83, 9.01], [0.01, 10.28, 9.18], [0.0, 5.91, 11.24], [2.08, 7.37, 11.15], [2.07, 8.79, 13.25], [0.0, 10.26, 13.25], [0.0, 5.86, 15.32], [2.07, 7.33, 15.32], [2.07, 8.79, 17.4], [0.0, 10.26, 17.4], [0.0, 5.86, 19.47], [2.07, 7.33, 19.47], [2.07, 8.79, 21.54], [0.0, 10.26, 21.54], [-0.07, 6.09, 23.35], [2.06, 7.39, 23.66], [1.94, 8.82, 25.81], [-0.06, 10.34, 25.92], [-0.2, 6.08, 26.74], [1.92, 7.02, 27.63], [0.01, 12.17, 7.56], [2.08, 13.31, 6.91], [-6.21, 8.83, 9.01], [0.01, 16.14, 9.18], [0.0, 11.77, 11.24], [2.08, 13.23, 11.15], [-6.22, 8.79, 13.25], [-0.0, 16.12, 13.25], [0.0, 11.72, 15.32], [2.07, 13.19, 15.32], [-6.22, 8.79, 17.4], [-0.0, 16.12, 17.4], [0.0, 11.72, 19.47], [2.07, 13.19, 19.47], [-6.22, 8.79, 21.54], [-0.0, 16.12, 21.54], [-0.01, 11.66, 23.69], [2.04, 13.18, 23.63], [2.11, 14.53, 25.77], [0.08, 16.1, 25.9], [-0.16, 11.68, 28.18], [2.17, 12.99, 27.79], [4.15, 6.3, 7.56], [6.23, 7.45, 6.91], [-2.07, 2.96, 9.01], [4.15, 10.28, 9.18], [4.15, 5.91, 11.24], [6.22, 7.37, 11.15], [-2.07, 2.93, 13.25], [4.15, 10.26, 13.25], [4.15, 5.86, 15.32], [6.22, 7.33, 15.32], [-2.07, 2.93, 17.4], [4.15, 10.26, 17.4], [4.15, 5.86, 19.47], [6.22, 7.33, 19.47], [-2.07, 2.93, 21.54], [4.15, 10.26, 21.54], [4.12, 5.9, 23.57], [6.29, 7.17, 23.46], [6.17, 8.61, 25.46], [4.11, 10.09, 25.53], [4.26, 6.08, 27.62], [6.38, 7.48, 27.65], [-4.24, 10.9, 46.85], [-2.37, 6.13, 46.63], [-2.12, 8.24, 46.77], [1.55, 10.54, 46.64], [-4.27, 8.82, 46.45], [-0.1, 11.75, 46.41], [-1.92, 12.83, 46.63], [1.9, 6.34, 46.26], [-6.17, 11.47, 46.26], [-4.31, 6.59, 46.23], [-3.1, 11.6, 45.17], [0.89, 12.72, 44.87], [-1.38, 6.34, 44.83], [-1.04, 10.74, 44.86], [-1.44, 8.6, 44.75], [2.7, 2.7, 44.83], [0.67, 8.27, 44.58], [-3.53, 9.45, 44.56], [-5.06, 12.33, 44.6], [0.8, 6.06, 44.48], [3.98, 3.56, 43.22], [-0.3, 11.89, 43.1], [-2.49, 12.45, 43.14], [-6.04, 9.54, 42.94], [1.94, 8.78, 42.88], [-2.23, 5.84, 42.86], [1.61, 10.94, 42.81], [-1.96, 8.04, 42.64], [-4.14, 8.6, 42.64], [-0.14, 5.18, 42.53], [3.09, 2.73, 41.29], [0.63, 8.14, 41.2], [-0.88, 11.06, 41.19], [-5.1, 12.2, 41.13], [-2.97, 11.91, 41.04], [1.16, 6.03, 41.04], [-3.4, 9.81, 40.94], [-3.07, 14.16, 40.88], [-5.32, 7.76, 40.87], [-1.32, 8.96, 40.79], [-0.08, 13.88, 39.54], [1.81, 8.97, 39.46], [1.98, 2.42, 39.45], [-2.35, 7.75, 39.29], [-0.15, 11.71, 39.21], [-4.29, 8.77, 39.21], [-6.24, 9.8, 39.13], [-2.28, 12.2, 38.98], [-2.1, 14.45, 38.96], [-0.22, 9.53, 38.89], [1.02, 5.66, 37.64], [-3.27, 9.79, 37.55], [-5.52, 12.18, 37.54], [-5.18, 7.75, 37.48], [2.67, 2.71, 37.39], [-1.45, 8.59, 37.39], [-3.49, 14.15, 37.29], [0.59, 12.35, 37.24], [-0.92, 6.48, 37.22], [-3.39, 11.89, 37.14], [-0.15, 9.44, 35.88], [-4.43, 8.95, 35.81], [1.68, 6.6, 35.8], [-1.91, 12.46, 35.64], [-2.22, 5.84, 35.56], [-6.37, 11.71, 35.56], [-2.53, 8.02, 35.48], [2.17, 2.16, 35.33], [-0.01, 11.54, 35.31], [-4.29, 11.05, 35.24], [-1.07, 8.58, 33.98], [-3.53, 13.98, 33.89], [-5.03, 8.18, 33.86], [-0.96, 6.33, 33.82], [1.16, 6.01, 33.77], [-3.0, 11.88, 33.72], [0.75, 12.72, 33.61], [1.07, 8.3, 33.61], [-1.19, 10.67, 33.58], [2.83, 3.07, 33.46], [-4.25, 11.02, 32.17], [-2.33, 6.04, 32.1], [-2.16, 8.32, 32.14], [1.92, 10.69, 31.93], [-4.27, 8.86, 31.83], [-0.16, 11.62, 31.84], [-2.06, 12.68, 31.84], [1.88, 6.36, 31.75], [-6.27, 11.53, 31.41], [-4.36, 6.69, 31.54], [-3.08, 11.52, 30.31], [0.87, 12.73, 30.37], [-1.23, 6.35, 30.35], [-1.03, 10.69, 30.03], [-1.5, 8.56, 30.05], [2.66, 2.74, 30.1], [0.65, 8.36, 30.26], [-3.5, 9.47, 29.95], [-4.94, 12.42, 29.84], [0.77, 6.16, 29.98], [4.05, 7.97, 46.85], [-2.37, 14.92, 46.63], [6.17, 5.31, 46.77], [1.55, 1.75, 46.64], [4.02, 5.89, 46.45], [-0.1, 2.96, 46.41], [-1.92, 4.04, 46.63], [-6.39, 9.27, 46.26], [2.12, 8.54, 46.26], [3.98, 3.66, 46.23], [5.19, 8.66, 45.17], [0.89, 3.93, 44.87], [-1.38, 15.13, 44.83], [-1.04, 1.95, 44.86], [6.85, 5.67, 44.75], [2.7, 11.49, 44.83], [-7.62, 11.21, 44.58], [4.76, 6.52, 44.56], [3.23, 9.4, 44.6], [0.8, 14.85, 44.48], [-4.31, 6.49, 43.22], [-0.3, 3.1, 43.1], [-2.49, 3.66, 43.14], [2.25, 6.6, 42.94], [-6.35, 11.71, 42.88], [-2.23, 14.63, 42.86], [1.61, 2.15, 42.81], [6.33, 5.11, 42.64], [4.15, 5.67, 42.64], [-0.14, 13.97, 42.53], [3.09, 11.52, 41.29], [-7.66, 11.07, 41.2], [-0.88, 2.27, 41.19], [3.19, 9.27, 41.13], [5.32, 8.98, 41.04], [1.16, 14.83, 41.04], [4.89, 6.88, 40.94], [-3.07, 5.37, 40.88], [2.97, 4.83, 40.87], [6.97, 6.03, 40.79], [-0.08, 5.09, 39.54], [-6.48, 11.9, 39.46], [1.98, 11.22, 39.45], [5.94, 4.82, 39.29], [-0.15, 2.91, 39.21], [4.0, 5.84, 39.21], [2.05, 6.87, 39.13], [-2.28, 3.4, 38.98], [-2.1, 5.65, 38.96], [-0.22, 0.74, 38.89], [1.02, 14.46, 37.64], [5.03, 6.86, 37.55], [2.77, 9.25, 37.54], [3.11, 4.81, 37.48], [2.67, 11.51, 37.39], [6.84, 5.66, 37.39], [-3.49, 5.35, 37.29], [0.59, 3.56, 37.24], [-0.92, 15.27, 37.22], [4.9, 8.96, 37.14], [-0.15, 0.64, 35.88], [3.86, 6.02, 35.81], [-6.61, 9.53, 35.8], [-1.91, 3.67, 35.64], [-2.22, 14.64, 35.56], [1.92, 8.78, 35.56], [5.76, 5.09, 35.48], [2.17, 10.96, 35.33], [-0.01, 2.74, 35.31], [4.0, 8.12, 35.24], [7.26, 5.68, 33.96], [-3.53, 5.2, 33.89], [3.28, 5.18, 33.88], [-0.94, 15.14, 33.84], [1.18, 14.87, 33.67], [5.31, 8.96, 33.67], [0.77, 3.93, 33.66], [-7.18, 11.25, 33.49], [-1.18, 1.93, 33.59], [2.84, 11.94, 33.5], [4.12, 8.05, 32.01], [-2.3, 14.79, 32.15], [6.09, 5.33, 32.17], [1.81, 1.91, 31.88], [3.99, 5.82, 31.86], [-0.14, 3.02, 31.81], [-2.1, 3.94, 31.78], [-6.45, 9.3, 31.53], [2.01, 8.57, 31.77], [3.95, 3.64, 31.49], [5.29, 8.53, 30.21], [1.02, 4.06, 30.25], [-1.21, 15.15, 30.39], [-1.12, 1.69, 30.57], [6.76, 5.57, 30.13], [2.71, 11.64, 30.17], [-7.64, 11.11, 29.65], [4.66, 6.25, 29.84], [4.04, 10.15, 29.4], [0.7, 14.75, 29.8]], "relaxed_positions_A": [[-4.14, 6.3, 7.56], [-2.06, 7.45, 6.91], [-2.07, 8.83, 9.01], [-4.14, 10.28, 9.18], [-4.14, 5.91, 11.24], [-2.07, 7.37, 11.15], [-2.07, 8.79, 13.25], [-4.15, 10.26, 13.25], [-4.15, 5.86, 15.32], [-2.07, 7.33, 15.32], [-2.07, 8.79, 17.4], [-4.15, 10.26, 17.4], [-4.15, 5.86, 19.47], [-2.07, 7.33, 19.47], [-2.07, 8.79, 21.54], [-4.15, 10.26, 21.54], [4.12, 11.75, 23.6], [-2.16, 7.46, 23.67], [-2.18, 9.02, 25.74], [-4.28, 10.4, 25.79], [-3.87, 5.52, 27.64], [-2.12, 7.34, 27.61], [-4.14, 12.17, 7.56], [-2.06, 13.31, 6.91], [-2.07, 14.69, 9.01], [4.15, 4.42, 9.18], [-4.14, 11.77, 11.24], [-2.07, 13.23, 11.15], [-2.07, 14.66, 13.25], [4.15, 4.4, 13.25], [-4.15, 11.72, 15.32], [-2.07, 13.19, 15.32], [-2.07, 14.66, 17.4], [4.15, 4.4, 17.4], [-4.15, 11.72, 19.47], [-2.07, 13.19, 19.47], [-2.07, 14.66, 21.54], [4.15, 4.4, 21.54], [-4.1, 11.73, 23.62], [-2.03, 13.2, 23.67], [-1.98, 14.54, 25.86], [4.35, 4.47, 25.68], [-4.48, 12.21, 27.55], [-2.19, 13.21, 28.0], [0.01, 0.44, 7.56], [2.08, 1.59, 6.91], [2.08, 2.96, 9.01], [0.01, 4.42, 9.18], [0.0, 0.05, 11.24], [2.08, 1.51, 11.15], [2.07, 2.93, 13.25], [0.0, 4.4, 13.25], [0.0, 0.0, 15.32], [2.07, 1.47, 15.32], [2.07, 2.93, 17.4], [0.0, 4.4, 17.4], [0.0, 0.0, 19.47], [2.07, 1.47, 19.47], [2.07, 2.93, 21.54], [0.0, 4.4, 21.54], [0.07, 17.42, 23.74], [-6.21, 13.13, 23.55], [2.2, 3.23, 25.28], [-0.09, 4.29, 25.16], [0.32, 0.41, 27.72], [2.01, 2.2, 27.52], [0.01, 6.3, 7.56], [2.08, 7.45, 6.91], [2.08, 8.83, 9.01], [0.01, 10.28, 9.18], [0.0, 5.91, 11.24], [2.08, 7.37, 11.15], [2.07, 8.79, 13.25], [0.0, 10.26, 13.25], [0.0, 5.86, 15.32], [2.07, 7.33, 15.32], [2.07, 8.79, 17.4], [0.0, 10.26, 17.4], [0.0, 5.86, 19.47], [2.07, 7.33, 19.47], [2.07, 8.79, 21.54], [0.0, 10.26, 21.54], [-0.07, 6.09, 23.37], [2.07, 7.39, 23.66], [1.95, 8.8, 25.84], [-0.03, 10.36, 25.95], [-0.21, 6.09, 26.76], [1.94, 6.98, 27.64], [0.01, 12.17, 7.56], [2.08, 13.31, 6.91], [-6.21, 8.83, 9.01], [0.01, 16.14, 9.18], [0.0, 11.77, 11.24], [2.08, 13.23, 11.15], [-6.22, 8.79, 13.25], [0.0, 16.12, 13.25], [0.0, 11.72, 15.32], [2.07, 13.19, 15.32], [-6.22, 8.79, 17.4], [0.0, 16.12, 17.4], [0.0, 11.72, 19.47], [2.07, 13.19, 19.47], [-6.22, 8.79, 21.54], [0.0, 16.12, 21.54], [0.01, 11.65, 23.72], [2.04, 13.19, 23.63], [2.13, 14.53, 25.78], [0.09, 16.1, 25.94], [-0.15, 11.7, 28.28], [2.2, 12.99, 27.79], [4.15, 6.3, 7.56], [6.23, 7.45, 6.91], [-2.07, 2.96, 9.01], [4.15, 10.28, 9.18], [4.15, 5.91, 11.24], [6.22, 7.37, 11.15], [-2.07, 2.93, 13.25], [4.15, 10.26, 13.25], [4.15, 5.86, 15.32], [6.22, 7.33, 15.32], [-2.07, 2.93, 17.4], [4.15, 10.26, 17.4], [4.15, 5.86, 19.47], [6.22, 7.33, 19.47], [-2.07, 2.93, 21.54], [4.15, 10.26, 21.54], [4.13, 5.89, 23.59], [6.29, 7.16, 23.44], [6.18, 8.63, 25.44], [4.12, 10.1, 25.53], [4.29, 6.07, 27.66], [6.35, 7.54, 27.65], [-4.25, 10.88, 46.79], [-2.38, 6.1, 46.57], [-2.13, 8.21, 46.71], [1.54, 10.51, 46.58], [-4.29, 8.79, 46.39], [-0.12, 11.73, 46.35], [-1.94, 12.81, 46.57], [1.88, 6.31, 46.2], [-6.19, 11.45, 46.21], [-4.33, 6.56, 46.17], [-3.12, 11.57, 45.11], [0.87, 12.69, 44.81], [-1.39, 6.31, 44.77], [-1.06, 10.71, 44.8], [-1.46, 8.58, 44.69], [2.68, 2.67, 44.77], [0.66, 8.25, 44.52], [-3.55, 9.42, 44.5], [-5.07, 12.31, 44.54], [0.78, 6.04, 44.42], [3.96, 3.53, 43.17], [-0.31, 11.86, 43.04], [-2.5, 12.43, 43.08], [-6.06, 9.51, 42.89], [1.93, 8.75, 42.82], [-2.24, 5.82, 42.81], [1.6, 10.92, 42.75], [-1.98, 8.01, 42.58], [-4.15, 8.58, 42.58], [-0.16, 5.15, 42.48], [3.08, 2.7, 41.23], [0.61, 8.12, 41.14], [-0.9, 11.04, 41.13], [-5.11, 12.18, 41.07], [-2.98, 11.88, 40.98], [1.14, 6.01, 40.98], [-3.42, 9.78, 40.89], [-3.09, 14.14, 40.83], [-5.34, 7.74, 40.82], [-1.33, 8.93, 40.73], [-0.09, 13.86, 39.48], [1.79, 8.94, 39.4], [1.97, 2.4, 39.39], [-2.36, 7.73, 39.23], [-0.16, 11.68, 39.15], [-4.31, 8.75, 39.15], [-6.25, 9.77, 39.08], [-2.3, 12.17, 38.92], [-2.12, 14.42, 38.9], [-0.23, 9.51, 38.83], [1.01, 5.64, 37.58], [-3.28, 9.77, 37.49], [-5.53, 12.16, 37.48], [-5.2, 7.72, 37.42], [2.66, 2.69, 37.33], [-1.47, 8.56, 37.33], [-3.5, 14.12, 37.24], [0.57, 12.33, 37.18], [-0.94, 6.46, 37.16], [-3.41, 11.87, 37.08], [-0.16, 9.41, 35.83], [-4.45, 8.92, 35.75], [1.66, 6.57, 35.74], [-1.92, 12.44, 35.58], [-2.24, 5.82, 35.5], [-6.38, 11.68, 35.5], [-2.55, 7.99, 35.43], [2.15, 2.14, 35.27], [-0.02, 11.51, 35.26], [-4.31, 11.02, 35.18], [-1.08, 8.56, 33.94], [-3.54, 13.97, 33.86], [-5.06, 8.15, 33.83], [-0.98, 6.32, 33.79], [1.14, 5.99, 33.73], [-3.0, 11.87, 33.7], [0.75, 12.7, 33.58], [1.06, 8.27, 33.57], [-1.2, 10.65, 33.54], [2.81, 3.06, 33.44], [-4.25, 10.98, 32.16], [-2.35, 6.02, 32.09], [-2.19, 8.28, 32.13], [1.89, 10.68, 31.91], [-4.28, 8.82, 31.82], [-0.18, 11.63, 31.85], [-2.07, 12.66, 31.84], [1.88, 6.35, 31.73], [-6.26, 11.5, 31.43], [-4.39, 6.66, 31.54], [-3.09, 11.47, 30.33], [0.84, 12.72, 30.34], [-1.24, 6.34, 30.36], [-1.04, 10.66, 30.08], [-1.5, 8.53, 30.08], [2.64, 2.72, 30.12], [0.63, 8.3, 30.24], [-3.5, 9.43, 29.97], [-4.94, 12.4, 29.86], [0.74, 6.13, 29.98], [4.04, 7.94, 46.79], [-2.38, 14.89, 46.57], [6.16, 5.28, 46.71], [1.54, 1.72, 46.58], [4.0, 5.86, 46.39], [-0.12, 2.93, 46.35], [-1.94, 4.02, 46.57], [-6.41, 9.24, 46.2], [2.1, 8.51, 46.21], [3.96, 3.63, 46.17], [5.17, 8.64, 45.11], [0.87, 3.9, 44.81], [-1.39, 15.1, 44.77], [-1.06, 1.92, 44.8], [6.83, 5.65, 44.69], [2.68, 11.47, 44.77], [-7.63, 11.18, 44.52], [4.74, 6.49, 44.5], [3.22, 9.38, 44.54], [0.78, 14.83, 44.42], [-4.33, 6.47, 43.17], [-0.31, 3.07, 43.04], [-2.5, 3.63, 43.08], [2.23, 6.58, 42.89], [-6.36, 11.69, 42.82], [-2.24, 14.61, 42.81], [1.6, 2.12, 42.75], [6.31, 5.08, 42.58], [4.14, 5.64, 42.58], [-0.16, 13.94, 42.48], [3.08, 11.5, 41.23], [-7.68, 11.05, 41.14], [-0.9, 2.24, 41.13], [3.18, 9.24, 41.07], [5.31, 8.95, 40.98], [1.14, 14.8, 40.98], [4.87, 6.85, 40.89], [-3.09, 5.34, 40.83], [2.95, 4.8, 40.82], [6.96, 6.0, 40.73], [-0.09, 5.07, 39.48], [-6.5, 11.87, 39.4], [1.97, 11.19, 39.39], [5.93, 4.8, 39.23], [-0.16, 2.89, 39.15], [3.98, 5.82, 39.15], [2.04, 6.84, 39.08], [-2.3, 3.38, 38.92], [-2.12, 5.63, 38.9], [-0.23, 0.71, 38.83], [1.01, 14.43, 37.58], [5.01, 6.84, 37.49], [2.76, 9.23, 37.48], [3.09, 4.79, 37.42], [2.66, 11.48, 37.33], [6.82, 5.63, 37.33], [-3.5, 5.33, 37.24], [0.57, 3.53, 37.18], [-0.94, 15.25, 37.16], [4.88, 8.94, 37.08], [-0.16, 0.62, 35.83], [3.84, 5.99, 35.75], [-6.63, 9.5, 35.74], [-1.92, 3.64, 35.58], [-2.24, 14.61, 35.5], [1.91, 8.75, 35.5], [5.74, 5.06, 35.43], [2.15, 10.93, 35.27], [-0.02, 2.72, 35.26], [3.98, 8.09, 35.18], [7.25, 5.65, 33.94], [-3.54, 5.18, 33.85], [3.24, 5.16, 33.84], [-0.96, 15.12, 33.81], [1.16, 14.84, 33.64], [5.31, 8.94, 33.65], [0.76, 3.9, 33.63], [-7.2, 11.21, 33.47], [-1.19, 1.9, 33.55], [2.82, 11.92, 33.47], [4.1, 8.03, 31.99], [-2.33, 14.77, 32.14], [6.06, 5.3, 32.18], [1.8, 1.88, 31.87], [3.98, 5.8, 31.86], [-0.15, 2.97, 31.82], [-2.1, 3.92, 31.78], [-6.45, 9.29, 31.54], [1.99, 8.55, 31.74], [3.93, 3.63, 31.49], [5.28, 8.53, 30.23], [1.0, 4.03, 30.28], [-1.2, 15.15, 30.42], [-1.14, 1.68, 30.55], [6.76, 5.56, 30.19], [2.69, 11.62, 30.19], [-7.64, 11.11, 29.69], [4.7, 6.23, 29.86], [4.01, 10.13, 29.43], [0.7, 14.75, 29.82]], "largest_force_eV_per_A": 0.054}, "notes_on_the_results": {"known_limit": "Where our DFT code holds a lanthanide's 4f shell in the core, it uses pslibrary's PAW files with an added f projector. That projector was set by agreement with VASP, so a repeat in VASP isn't wholly independent. Our DFT code often warns that a k-mesh, which is shifted off Γ, lacks the crystal's symmetry. For 107 bulk crystals with that warning, the HSE06 gaps were within 0.1 eV of VASP's. Its effect on the slabs is untested. "}, "run_times": ["structure search with the learned potential PET-MAD and D3 (332 atoms): 1,273 s on 16 vCPUs (AMD EPYC).", "r²SCAN+rVV10 potentials and edges of a bulk crystal in our DFT code (2 atoms): 13 s on 16 vCPUs (Intel Xeon).", "HSE06 band edges of a bulk crystal in our DFT code (2 atoms): 7 s on 16 vCPUs (Intel Xeon).", "r²SCAN+rVV10 potentials and edges of a bulk crystal in our DFT code (40 atoms): 13 s on 16 vCPUs (AMD EPYC).", "HSE06 band edges of a bulk crystal in our DFT code (40 atoms): 102 s on 60 vCPUs (AMD EPYC).", "r²SCAN+rVV10 relaxation of a slab in our DFT code, 5 runs (332 atoms): 3,654 to 11,186 s each on 60 vCPUs (AMD EPYC, Intel Xeon).", "r²SCAN+rVV10 single point of a slab in our DFT code, 2 runs (332 atoms): 2,415 to 2,844 s each on 60 vCPUs (Intel Xeon).", "r²SCAN+rVV10 relaxation of a slab in our DFT code (132 atoms): 162 s on 16 vCPUs (AMD EPYC).", "r²SCAN+rVV10 single point of a slab in our DFT code (132 atoms): 86 s on 16 vCPUs (AMD EPYC).", "r²SCAN+rVV10 relaxation of a slab in our DFT code, 2 runs (200 atoms): 2,385 to 3,008 s each on 16 vCPUs (Intel Xeon).", "r²SCAN+rVV10 single point of a slab in our DFT code, 2 runs (200 atoms): 449 to 521 s each on 16 vCPUs (AMD EPYC)."]}